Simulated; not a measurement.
{"formula": "Cs2LiCmCl6", "space_group": "Fm-3m", "property": "a calculation that gave no result", "of": {"calculation": "magnetocrystalline anisotropy", "settings": {"functional": "r2SCAN", "self-consistent": true}}, "method": {"name": "magnetocrystalline anisotropy, for the crystal as relaxed in r²SCAN+rVV10", "program": "dft"}, "notes": ["The remaining notes are on the crystal's structure and ground state.", "Nearly all the compounds of Cm from which the hull is built are copies of like elements' compounds, so a missing competing phase is likelier than usual.", "The gap of a halide in r²SCAN+rVV10 is typically 25 to 35% too narrow, by our tests.", "With spin–orbit coupling a gap in r²SCAN+rVV10 is usually too narrow, so it needn't be nearer the real one than the gap without.", "r²SCAN+rVV10 can choose the wrong magnetic order, or give one to a crystal that really has none."], "caution": "The crystal's structure or ground state is in some doubt; see the notes after the results.", "structure": {"cell": {"a": 10.49}, "sites": [["Cs", "8c", 0.25, 0.25, 0.25], ["Li", "4a", 0, 0, 0], ["Cm", "4b", 0.5, 0.5, 0.5], ["Cl", "24e", 0.244, 0, 0]], "relaxed_in": "r²SCAN+rVV10", "starting_structure": "a guess, made by putting other elements into another crystal's structure, with its cell estimated from like compounds, by learned potentials and a fit to DFT's volumes"}, "ground_state": {"method": "r²SCAN+rVV10", "program": "dft", "energy_above_hull_meV_per_atom": 0, "magnetic_order": "ferromagnetic", "kind_of_order_is_decided_in_this_method": false}, "notes_on_the_results": {"notes": ["The anisotropy is not settled, since it is cubic, and a 5f shell with a moment can give it a huge anisotropy of fourth order, which isn't calculated. The finest k-mesh has 27 points, with 160 empty bands and a smearing of 0.05 eV. By its cubic symmetry the crystal has no anisotropy of second order.", "The remaining notes are on the crystal's structure and ground state.", "The magnetic order is undecided, since the lowest states are too close to rank with confidence. The spins lie 7.4 Å or more apart and hardly couple, so they would be paramagnetic at all but the lowest temperatures."]}, "run_times": {"this_calculation": ["r²SCAN single point with force-theorem magnetic anisotropy (10 atoms, 3×3×3 k-mesh, spin-polarised): 61 s on 4 vCPUs (Intel Xeon)."]}}